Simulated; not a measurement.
{"series": "Core-level shifts of Cl in silicon", "what_changes": "its site, its partner and the charge", "about": "These values are gathered from the members' own records, and the series may have further members that aren't given here. A pair of members is compared in the methods that have both. The methods disagree on it if two put it in opposite orders, each by more than any stated margin, and it's otherwise too close to tell if one is within that margin. Signs are counted likewise. A percentage is null where the mean size is within the margin. Agreement between methods doesn't show that they're right.", "quantities": [{"quantity": "its Cl 2p shift, against the line of Cl_i(+1) in the same crystal, in eV", "methods_and_checks": ["Each is a ΔSCF shift in VASP, with a whole core hole, on r²SCAN's structure in a cell of 216 sites, and is positive for a higher binding energy. A small v is a vacancy. This method missed its lab check: r²SCAN's shifts of hosts' atoms were a mean 56% off those measured for the same bonds at surfaces, at interfaces and in films, mostly too large at charged defects and too small at neutral ones, and its shifts of guests were 89% off. That of Si–H in silicon had the wrong sign, and no metal's line was checked. With one k-point, atoms that should be alike beside a deep defect in silicon can differ in their places and shifts, and the most shifted of them is the one given. "], "members": [{"member": "As_Si–Cl_i(0)", "note": "The Cl has 1 Si at 2.06 Å.", "r²SCAN": -1.58, "HSE06": -1.62, "PBEsol": -1.46}, {"member": "Bi_Si–Cl_i(0)", "note": "The Cl has 1 Si at 2.09 Å and 1 Bi at 2.71 Å.", "r²SCAN": -1.48, "HSE06": -1.53, "PBEsol": -1.35}, {"member": "C_Si–Cl_i(+1)", "note": "The Cl has 3 Si at 2.13 to 2.76 Å.", "r²SCAN": 0.08, "HSE06": 0.07, "PBEsol": 0.07}, {"member": "C_Si–Cl_i(-1)", "note": "The Cl has 1 Si at 2.04 Å and 1 C at 2.49 Å.", "r²SCAN": -1.91, "HSE06": -1.97, "PBEsol": -1.76}, {"member": "Ge_Si–Cl_i(+1)", "note": "The Cl has 2 Si at 2.14 Å.", "r²SCAN": -0.01, "HSE06": -0.01, "PBEsol": -0.01}, {"member": "S_Si–Cl_i(+1)", "note": "The Cl has 1 Si at 2.05 Å and 1 S at 2.63 Å.", "r²SCAN": -1.2, "HSE06": -1.22, "PBEsol": -1.12}, {"member": "Sb_Si–Cl_i(0)", "note": "The Cl has 1 Si at 2.08 Å and 1 Sb at 2.69 Å.", "r²SCAN": -1.47, "HSE06": -1.52, "PBEsol": -1.35}, {"member": "Se_Si–Cl_i(+1)", "note": "The Cl has 1 Si at 2.06 Å.", "r²SCAN": -1.25, "HSE06": -1.28, "PBEsol": -1.17}, {"member": "Te_Si–Cl_i(+1)", "note": "The Cl has 1 Si at 2.07 Å and 1 Te at 2.73 Å.", "r²SCAN": -1.18, "HSE06": -1.22, "PBEsol": -1.08}], "agreement": {"margin": 0.1, "all methods": {"on_each_member's_sign": {"agree": 7, "disagree": 0, "too_close_to_tell": 2}, "on_each_pair's_order": {"agree": 29, "disagree": 0, "too_close_to_tell": 7}}, "HSE06 against r²SCAN": {"on_each_member's_sign": {"agree": 7, "disagree": 0, "too_close_to_tell": 2}, "on_each_pair's_order": {"agree": 29, "disagree": 0, "too_close_to_tell": 7}, "mean_difference": -0.0333, "mean_absolute_difference_as_percent_of_the_mean_size": 3.0, "mean_absolute_difference_in_changes_between_members_as_percent_of_their_mean_size": 3.2}, "PBEsol against r²SCAN": {"on_each_member's_sign": {"agree": 7, "disagree": 0, "too_close_to_tell": 2}, "on_each_pair's_order": {"agree": 30, "disagree": 0, "too_close_to_tell": 6}, "mean_difference": 0.0856, "mean_absolute_difference_as_percent_of_the_mean_size": 7.8, "mean_absolute_difference_in_changes_between_members_as_percent_of_their_mean_size": 8.5}}}]}